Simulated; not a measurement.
{"series": "Single impacts of Ar at 50 eV on amorphous Al₂O₃, along the normal, aimed at a point 0.1 Å from the highest atom", "what_changes": "the surface's ending or coverage, and with it the atoms at the aim", "about": "These values are gathered from the members' own records, and the series may have further members that aren't given here. A pair of members is compared in the methods that have both. The methods disagree on it if two put it in opposite orders, each by more than any stated margin, and it's otherwise too close to tell if one is within that margin. Signs are counted likewise. A percentage is null where the mean size is within the margin. Agreement between methods doesn't show that they're right.", "quantities": [{"quantity": "the share of its energy that the projectile takes away, in %", "methods_and_checks": ["Each value is from one trajectory of a neutral atom into a slab at rest, by Born–Oppenheimer dynamics in VASP in the functional that is named. It hasn't been checked against measurements. The periodic cells are small, which can change what leaves and the damage. Such cells were tested against much larger ones with Ar, on a learned potential. Where either cell lost an atom off its top, both lost as many in about 70%. The counts of broken bonds differed by 28% of their mean. Bonds are judged by distance."], "members": [{"member": "a rearranged form of amorphous Al₂O₃ with F", "note": "In r²SCAN: The Ar is reflected, and keeps 1.06 eV (2.1% of its energy). Nothing else leaves within 402 fs. Once relaxed, atoms of the slab that have moved by over 1 Å: 1 Al and 2 F (the deepest began level with the host's top), of which 1 took a like atom's place. The furthest move is 5.46 Å. Bonds between its remaining atoms that are broken: 3 Al–F and 1 Al–O. New ones: 3 Al–F (1.65 to 1.80 Å).", "r²SCAN": 2.1}, {"member": "bare amorphous Al₂O₃", "note": "In r²SCAN: The Ar is reflected, and keeps 2.09 eV (4.2% of its energy). Nothing else leaves within 285 fs. Once relaxed, atoms of the slab that have moved by over 1 Å: 1 Al and 2 O (the deepest began 6.5 Å beneath the host's top). The furthest move is 6.51 Å. Bonds between its remaining atoms that are broken: 7 Al–O. New ones: 9 Al–O (1.76 to 2.20 Å). Its own record lists a doubt.", "r²SCAN": 4.2}]}, {"quantity": "the projectile's greatest depth beneath the top layer of Al atoms, in Å", "methods_and_checks": ["Each value is from one trajectory of a neutral atom into a slab at rest, by Born–Oppenheimer dynamics in VASP in the functional that is named. It hasn't been checked against measurements. That layer's height is the one above which the slab at rest has about one such atom per 30 Å²."], "members": [{"member": "a rearranged form of amorphous Al₂O₃ with F", "note": "Its highest Al, which is bonded to 3 O and 1 F, lies 0.9 Å above that layer, and its highest atom of any kind 2.3 Å.", "r²SCAN": -0.12}, {"member": "bare amorphous Al₂O₃", "note": "Its highest Al, which is bonded to 3 O, lies 0.8 Å above that layer, and its highest atom of any kind 1.3 Å. Its own record lists a doubt.", "r²SCAN": -0.05}]}, {"quantity": "the greatest kinetic energy of any of the slab's atoms, in eV", "methods_and_checks": ["Each value is from one trajectory of a neutral atom into a slab at rest, by Born–Oppenheimer dynamics in VASP in the functional that is named. It hasn't been checked against measurements."], "members": [{"member": "a rearranged form of amorphous Al₂O₃ with F", "r²SCAN": 33.71}, {"member": "bare amorphous Al₂O₃", "note": "Its own record lists a doubt.", "r²SCAN": 25.39}]}, {"quantity": "the potential energy at the step with the greatest force on the projectile, in eV", "methods_and_checks": ["Single points in VASP on structures from one r²SCAN trajectory for each member, counted from the slab at rest and the projectile far away. All the methods share those structures, and what an impact leaves is partly chance, so their agreement doesn't make a jump between members a trend. No such energy has been checked against a measurement."], "members": [{"member": "a rearranged form of amorphous Al₂O₃ with F", "r²SCAN": 19.44, "r²SCAN+rVV10": 19.31, "PBEsol": 18.49, "RPBE": 19.6}, {"member": "bare amorphous Al₂O₃", "note": "Its own record lists a doubt.", "r²SCAN": 17.71, "r²SCAN+rVV10": 17.54, "PBEsol": 16.64, "RPBE": 18.02}], "agreement": {"margin": 0.2, "all methods": {"on_each_member's_sign": {"agree": 2, "disagree": 0}, "on_each_pair's_order": {"agree": 1, "disagree": 0}}, "r²SCAN+rVV10 against r²SCAN": {"on_each_member's_sign": {"agree": 2, "disagree": 0}, "on_each_pair's_order": {"agree": 1, "disagree": 0}, "mean_difference": -0.15, "mean_absolute_difference_as_percent_of_the_mean_size": 0.8, "mean_absolute_difference_in_changes_between_members_as_percent_of_their_mean_size": 2.3}, "PBEsol against r²SCAN": {"on_each_member's_sign": {"agree": 2, "disagree": 0}, "on_each_pair's_order": {"agree": 1, "disagree": 0}, "mean_difference": -1.01, "mean_absolute_difference_as_percent_of_the_mean_size": 5.4, "mean_absolute_difference_in_changes_between_members_as_percent_of_their_mean_size": 6.9}, "RPBE against r²SCAN": {"on_each_member's_sign": {"agree": 2, "disagree": 0}, "on_each_pair's_order": {"agree": 1, "disagree": 0}, "mean_difference": 0.235, "mean_absolute_difference_as_percent_of_the_mean_size": 1.3, "mean_absolute_difference_in_changes_between_members_as_percent_of_their_mean_size": 8.7}}}, {"quantity": "the lasting energy of the relaxed slab and of all that left it, in eV", "methods_and_checks": ["Single points in VASP on structures from one r²SCAN trajectory for each member, counted from the slab at rest and the projectile far away. All the methods share those structures, and what an impact leaves is partly chance, so their agreement doesn't make a jump between members a trend. No such energy has been checked against a measurement. The periodic cells are small, which can change what leaves and the damage. Such cells were tested against much larger ones with Ar, on a learned potential. Where either cell lost an atom off its top, both lost as many in about 70%. The counts of broken bonds differed by 28% of their mean. Bonds are judged by distance."], "members": [{"member": "a rearranged form of amorphous Al₂O₃ with F", "r²SCAN": 1.17, "r²SCAN+rVV10": 1.21, "PBEsol": 1.12, "RPBE": 0.84}, {"member": "bare amorphous Al₂O₃", "note": "Its own record lists a doubt.", "r²SCAN": 4.85, "r²SCAN+rVV10": 4.79, "PBEsol": 4.46, "RPBE": 4.85}], "agreement": {"margin": 0.3, "all methods": {"on_each_member's_sign": {"agree": 2, "disagree": 0}, "on_each_pair's_order": {"agree": 1, "disagree": 0}}, "r²SCAN+rVV10 against r²SCAN": {"on_each_member's_sign": {"agree": 2, "disagree": 0}, "on_each_pair's_order": {"agree": 1, "disagree": 0}, "mean_difference": -0.01, "mean_absolute_difference_as_percent_of_the_mean_size": 1.7, "mean_absolute_difference_in_changes_between_members_as_percent_of_their_mean_size": 2.7}, "PBEsol against r²SCAN": {"on_each_member's_sign": {"agree": 2, "disagree": 0}, "on_each_pair's_order": {"agree": 1, "disagree": 0}, "mean_difference": -0.22, "mean_absolute_difference_as_percent_of_the_mean_size": 7.3, "mean_absolute_difference_in_changes_between_members_as_percent_of_their_mean_size": 9.2}, "RPBE against r²SCAN": {"on_each_member's_sign": {"agree": 2, "disagree": 0}, "on_each_pair's_order": {"agree": 1, "disagree": 0}, "mean_difference": -0.165, "mean_absolute_difference_as_percent_of_the_mean_size": 5.5, "mean_absolute_difference_in_changes_between_members_as_percent_of_their_mean_size": 9.0}}}]}